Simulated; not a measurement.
{"material": "Fd-3m LiGa(100) on Pnma CaSc₂O₄(001)", "family": "metals on semiconductors and insulators", "design": {"substrate": "CaSc2O4", "film": "LiGa", "fit": 1}, "method": "One abrupt interface between two stoichiometric slabs in vacuum, at 0 K, with the film strained to the substrate. Indices are on the axes of each space group's standard setting. Each crystal was relaxed beforehand in r²SCAN+rVV10 in VASP. The learned potential PET-MAD ranked its faces and endings, and with D3 chose the arrangement, and but for magnetic metals and some other magnets set the film's thinning and inner displacements and each slab's far face, which DFT holds as they are. r²SCAN+rVV10 in our DFT code (PAW, 480 eV, dipole correction) relaxed up to 6 Å on each side of the interface, and the same atoms of each slab alone, for up to three pairs of endings. The values are those of the pair with the highest work of separation less the cost of its two cuts, which is the potential's less what the bare slabs gain in DFT. Band edges are those of the unstrained bulk crystals in HSE06, plus any spin–orbit shift from r²SCAN in VASP, lined up by the atoms' potentials in each slab's middle, and followed to the interface along any field there.", "check_against_measurements": {"summary": "The barriers were compared with published measurements on 249 pairs, whatever face was measured and with a pair's two barriers related by its measured gap, and were 0.45 eV off for electrons and 0.53 for holes (root mean square), with the largest misses on wide gaps. Their differences between two substrates under one metal beat predicting none, though for electrons only narrowly without the gaps of over 5 eV, but those between two metals on one substrate didn't: they were 0.44 eV off against 0.38, though 70% of those measured at 0.2 eV or more had the right sign. The works were compared with those of 62 pairs, mostly from liquid drops on ceramics or glass and then raised by 28% (the median by which the solid metals' calculated surface energies exceed their liquids' measured surface tensions), and were 0.76 J/m² too high on average, most of all on nitrides, SiC and diamond, and their differences were worse than predicting none (1.04 against 0.54 J/m²). The dipole is unchecked. Where two metals' barriers were calculated to differ by 0.65 eV or more, the measured difference was typically a third of that, so a ranking of metals is the calculation's, and may not hold in real contacts. The 25 electron barriers that were calculated at 0.6 eV or less, with 1.5 eV or more for holes, were 0.5 eV too low on average. About a fifth of the library was added after this comparison: most of its magnets, ordered alloys and semimetals, every crystal of over 24 atoms, and those with Pr, Nd or a noble gas. Eleven electron barriers with those metals, seven of them Cr's, were then 0.77 eV off, or 0.43 without Cr on BN, which was 2.2 eV too low. Three more were stopped unfinished.", "properties": {"electron barrier": {"bar": "missed, with an error in a change of substrate of 0.63 eV, against a bar of 0.40 and 1.31 for predicting no change", "least_change_taken_as_resolved": "0.65 eV"}, "hole barrier": {"bar": "missed, with an error in a change of substrate of 0.80 eV, against a bar of 0.40 and 1.71 for predicting no change", "least_change_taken_as_resolved": "0.8 eV"}}, "failed": {"a barrier's change between two metals on one substrate": "an error of 0.44 eV, against a bar of 0.40 and 0.38 for predicting no change", "work of separation": "an error in a change of 1.04 J/m², against a bar of 0.45 and 0.54 for predicting no change"}}, "known_limit": "Against measurements of liquid metals on crystals with a gap, this method's works of separation did worse than predicting no change. They are those of ideal, clean faces, and can be many times the measured ones, above all on diamond, SiC and nitrides.", "warnings": ["Only those faces of CaSc₂O₄ that have small cells were tried, so it may have one of lower energy.", "Nothing tests how far the two crystals would react in time, or whether this interface could be grown. Other faces, endings or oxygen contents can give very different values."], "substrate": {"formula": "CaSc2O4", "space_group": "Pnma", "lattice_lengths_A": [9.422, 3.139, 11.103], "face": "(001)", "cells_in_the_ending": 1, "outer_planes_before_relaxing": "O, CaO at 0.6 Å, Sc₂ at 1.2 Å, O at 1.6 Å", "on_the_relaxed_bare_face": "each element's outermost atom lies at a depth of 0.0 Å for O, 0.8 Å for Ca and 0.9 Å for Sc", "hse06_gap_eV": 5.2, "r2scan_rvv10_gap_without_spin_orbit_coupling_eV": 3.99, "spin_orbit_coupling_included": false, "bare_ionisation_energy_eV": 6.77, "bare_electron_affinity_eV": 1.58}, "film": {"formula": "LiGa", "space_group": "Fd-3m", "lattice_lengths_A": [6.139, 6.139, 6.139], "face": "(100)", "cells_in_the_ending": 1, "outer_planes_before_relaxing": "LiGa, LiGa at 1.5 Å", "on_the_relaxed_bare_face": "each element's outermost atom lies at a depth of 0.0 Å for Li and 0.4 Å for Ga", "note": "The lattice lengths are the unstrained crystal's, and the bare levels the strained film's.", "bare_work_function_eV": 3.81}, "fit": "3 cells of LiGa(100) on 2 of CaSc₂O₄(001), with [001] along [010], in 59.2 Å² and 160 atoms; the film is strained by +2.3% and +2.3% in the plane and −2.0% along its normal", "values": {"electron_barrier_eV": 1.49, "hole_barrier_eV": 3.7, "work_of_separation_J_per_m2": 1.1, "shortest_distance_across_A": 1.8, "interface_dipole_eV": 0.73}, "standard_errors": {}, "definitions": {"electron_barrier_eV": "The substrate's conduction edge less the Fermi level.", "hole_barrier_eV": "The Fermi level less the substrate's valence edge.", "work_of_separation_J_per_m2": "The energy to part the interface into two relaxed slabs, with the film still strained.", "shortest_distance_across_A": "The shortest distance between an atom of the substrate and one of the film.", "interface_dipole_eV": "How far joining raises the film's levels against the substrate's, from where a common vacuum level puts them."}, "search": ["the learned potential PET-MAD, with D3's dispersion, relaxed 32 placings, and has a work of separation of 1.26 J/m² for this one", "CaSc₂O₄ ends, before relaxing and in one cell of its face, in O, CaO at 0.6 Å, Sc₂ at 1.2 Å, O at 1.6 Å", "LiGa ends, before relaxing and in one cell of its face, in LiGa, LiGa at 1.5 Å"], "other_endings": [], "bonding": "shortest distance across 1.80 Å (Li–O, the film's atom first); contacts within 1.17 times their covalent radii and 0.7 Å of both atoms' shortest: Li–O 3.4 per nm² at 1.80–1.90 Å, Ga–O 1.7 per nm² at 1.99 Å, Ga–Ca 1.7 per nm² at 3.05 Å, Li–Ca 1.7 per nm² at 3.21 Å, Ga–Sc 1.7 per nm² at 3.32 Å", "structure": {"cell_A": [[-6.279, 0.0, 0.0], [-3.139, -9.422, 0.0], [0.0, 0.0, 48.0]], "symbols": "O O Ca Sc Sc O O O O Sc Sc Ca O O O O Ca Sc Sc O O O O Sc Sc Ca O O O O Ca Sc Sc O O O O Sc Sc Ca O O O O Ca Sc Sc O O O O Sc Sc Ca O O O O Ca Sc Sc O O O O Sc Sc Ca O O O O Ca Sc Sc O O O O Sc Sc Ca O O O O Ca Sc Sc O O O O Sc Sc Ca O O O O Ca Sc Sc O O O O Sc Sc Ca O O Li Ga Li Ga Li Ga Li Ga Li Ga Li Ga Li Ga Li Ga Li Ga Li Ga Li Ga Li Ga Li Ga Li Ga Li Ga Li Ga Li Ga Li Ga Li Ga Li Ga Li Ga Li Ga Li Ga Li Ga", "substrate_atoms": 112, "positions_from_the_learned_potential_A": [[-7.06, -9.2, 7.15], [-5.49, -2.66, 7.73], [-3.92, -7.11, 7.9], [-3.92, -3.79, 8.21], [-5.49, -0.6, 8.06], [-5.49, -5.37, 8.26], [-5.49, -8.08, 9.25], [-3.92, -1.08, 9.68], [-3.92, -3.96, 10.2], [-3.92, -8.67, 10.6], [-5.49, -5.38, 10.61], [-5.49, -2.23, 10.99], [-3.92, -6.61, 11.29], [-5.49, -9.18, 11.81], [-5.49, -4.51, 12.5], [-3.92, -1.96, 12.98], [-5.49, -7.01, 13.2], [-5.49, -0.67, 13.65], [-3.92, -3.96, 13.71], [-3.92, -8.67, 14.05], [-3.92, -5.88, 14.64], [-5.49, -3.54, 15.16], [-5.49, -0.75, 15.74], [-5.49, -5.46, 16.09], [-3.92, -8.75, 16.14], [-3.92, -2.41, 16.6], [-5.49, -7.46, 16.81], [-3.92, -4.91, 17.3], [-3.92, -0.2, 18.05], [-5.49, -2.75, 18.54], [-3.92, -7.12, 18.75], [-3.92, -4.04, 19.21], [-5.49, -0.75, 19.26], [-5.49, -5.47, 19.61], [-5.49, -8.25, 20.19], [-3.92, -1.17, 20.71], [-3.92, -3.96, 21.3], [-3.92, -8.67, 21.64], [-5.49, -5.38, 21.7], [-5.49, -2.3, 22.15], [-3.92, -6.67, 22.37], [-5.49, -9.23, 22.85], [-5.48, -4.51, 23.59], [-3.94, -1.93, 24.12], [-5.49, -6.99, 24.31], [-5.52, -0.64, 24.75], [-3.91, -3.96, 24.75], [-3.91, -8.65, 25.17], [-3.9, -5.86, 25.72], [-5.51, -3.51, 26.2], [-5.53, -0.69, 27.05], [-5.44, -5.39, 27.21], [-3.97, -8.65, 27.23], [-3.95, -2.45, 27.52], [-5.54, -7.42, 27.72], [-3.82, -4.67, 28.22], [-3.92, -9.2, 7.15], [-2.35, -2.66, 7.73], [-7.06, -7.11, 7.9], [-7.06, -3.79, 8.21], [-2.35, -0.6, 8.06], [-2.35, -5.37, 8.26], [-8.63, -8.08, 9.25], [-0.78, -1.08, 9.68], [-7.06, -3.96, 10.2], [-7.06, -8.67, 10.6], [-2.35, -5.38, 10.61], [-2.35, -2.23, 10.99], [-7.06, -6.61, 11.29], [-8.63, -9.18, 11.81], [-2.35, -4.51, 12.5], [-0.78, -1.96, 12.98], [-2.35, -7.01, 13.2], [-2.35, -0.67, 13.65], [-7.06, -3.96, 13.71], [-7.06, -8.67, 14.05], [-7.06, -5.88, 14.64], [-2.35, -3.54, 15.16], [-2.35, -0.75, 15.74], [-2.35, -5.46, 16.09], [-7.06, -8.75, 16.14], [-7.06, -2.41, 16.6], [-8.63, -7.46, 16.81], [-7.06, -4.91, 17.3], [-0.78, -0.2, 18.05], [-2.35, -2.75, 18.54], [-7.06, -7.12, 18.75], [-7.06, -4.04, 19.21], [-2.35, -0.75, 19.26], [-2.35, -5.47, 19.61], [-8.63, -8.25, 20.19], [-0.78, -1.17, 20.71], [-7.06, -3.96, 21.3], [-7.06, -8.67, 21.64], [-2.35, -5.38, 21.7], [-2.35, -2.3, 22.15], [-7.06, -6.67, 22.37], [-8.63, -9.23, 22.85], [-2.35, -4.51, 23.59], [-0.78, -1.93, 24.11], [-2.35, -6.99, 24.27], [-2.36, -0.66, 24.74], [-7.05, -3.96, 24.76], [-7.11, -8.65, 25.18], [-7.04, -5.84, 25.74], [-2.32, -3.51, 26.17], [-2.37, -0.68, 26.83], [-2.32, -5.43, 27.14], [-7.08, -8.66, 27.21], [-0.84, -2.42, 27.53], [-8.65, -7.42, 27.87], [-7.05, -4.66, 28.45], [-1.15, -2.6, 40.85], [-4.29, -8.88, 40.47], [-2.72, -1.03, 38.96], [-5.86, -1.03, 39.02], [-4.3, -8.88, 37.44], [-1.15, -2.6, 37.44], [-5.87, -1.03, 35.93], [-2.72, -1.03, 35.91], [-1.18, -2.6, 34.39], [-4.27, -8.89, 34.42], [-2.78, -1.0, 32.94], [-5.82, -1.05, 32.89], [-4.33, -8.97, 31.49], [-1.26, -2.52, 31.43], [-5.78, -0.97, 29.89], [-2.62, -0.98, 29.89], [-4.29, -5.74, 40.85], [-4.29, -2.6, 40.47], [-5.86, -4.17, 38.96], [-2.72, -4.17, 39.02], [-4.3, -2.6, 37.44], [-4.29, -5.74, 37.44], [-2.73, -4.17, 35.93], [-5.86, -4.17, 35.91], [-4.31, -5.72, 34.41], [-4.3, -2.63, 34.41], [-5.91, -4.15, 32.85], [-2.72, -4.23, 32.87], [-4.14, -2.56, 31.33], [-4.34, -5.74, 31.28], [-2.65, -4.3, 29.66], [-5.88, -3.88, 29.98], [-7.43, -8.88, 40.85], [-7.43, -5.74, 40.47], [-2.72, -7.31, 38.96], [-5.86, -7.31, 39.02], [-7.44, -5.74, 37.44], [-7.43, -8.88, 37.44], [-5.87, -7.31, 35.93], [-2.72, -7.31, 35.91], [-7.44, -8.85, 34.41], [-7.42, -5.75, 34.42], [-2.72, -7.28, 32.91], [-5.81, -7.3, 32.93], [-7.33, -5.87, 31.31], [-7.29, -8.83, 31.33], [-5.55, -7.54, 29.59], [-2.79, -7.58, 29.93]], "relaxed_positions_A": [[-7.06, -9.2, 7.15], [-5.49, -2.66, 7.73], [-3.92, -7.11, 7.9], [-3.92, -3.79, 8.21], [-5.49, -0.6, 8.06], [-5.49, -5.37, 8.26], [-5.49, -8.08, 9.25], [-3.92, -1.08, 9.68], [-3.92, -3.96, 10.2], [-3.92, -8.67, 10.6], [-5.49, -5.38, 10.61], [-5.49, -2.23, 10.99], [-3.92, -6.61, 11.29], [-5.49, -9.18, 11.81], [-5.49, -4.51, 12.5], [-3.92, -1.96, 12.98], [-5.49, -7.01, 13.2], [-5.49, -0.67, 13.65], [-3.92, -3.96, 13.71], [-3.92, -8.67, 14.05], [-3.92, -5.88, 14.64], [-5.49, -3.54, 15.16], [-5.49, -0.75, 15.74], [-5.49, -5.46, 16.09], [-3.92, -8.75, 16.14], [-3.92, -2.41, 16.6], [-5.49, -7.46, 16.81], [-3.92, -4.91, 17.3], [-3.92, -0.2, 18.05], [-5.49, -2.75, 18.54], [-3.92, -7.12, 18.75], [-3.92, -4.04, 19.21], [-5.49, -0.75, 19.26], [-5.49, -5.47, 19.61], [-5.49, -8.25, 20.19], [-3.92, -1.17, 20.71], [-3.92, -3.96, 21.3], [-3.92, -8.67, 21.64], [-5.49, -5.38, 21.7], [-5.49, -2.3, 22.15], [-3.92, -6.67, 22.37], [-5.49, -9.23, 22.85], [-5.48, -4.48, 23.55], [-3.93, -1.94, 24.09], [-5.49, -7.0, 24.3], [-5.51, -0.67, 24.75], [-3.92, -3.96, 24.76], [-3.93, -8.66, 25.15], [-3.93, -5.83, 25.68], [-5.5, -3.49, 26.18], [-5.53, -0.74, 26.95], [-5.44, -5.42, 27.17], [-3.93, -8.61, 27.21], [-3.94, -2.48, 27.56], [-5.56, -7.45, 27.7], [-3.87, -4.69, 28.21], [-3.92, -9.2, 7.15], [-2.35, -2.66, 7.73], [-7.06, -7.11, 7.9], [-7.06, -3.79, 8.21], [-2.35, -0.6, 8.06], [-2.35, -5.37, 8.26], [-8.63, -8.08, 9.25], [-0.78, -1.08, 9.68], [-7.06, -3.96, 10.2], [-7.06, -8.67, 10.6], [-2.35, -5.38, 10.61], [-2.35, -2.23, 10.99], [-7.06, -6.61, 11.29], [-8.63, -9.18, 11.81], [-2.35, -4.51, 12.5], [-0.78, -1.96, 12.98], [-2.35, -7.01, 13.2], [-2.35, -0.67, 13.65], [-7.06, -3.96, 13.71], [-7.06, -8.67, 14.05], [-7.06, -5.88, 14.64], [-2.35, -3.54, 15.16], [-2.35, -0.75, 15.74], [-2.35, -5.46, 16.09], [-7.06, -8.75, 16.14], [-7.06, -2.41, 16.6], [-8.63, -7.46, 16.81], [-7.06, -4.91, 17.3], [-0.78, -0.2, 18.05], [-2.35, -2.75, 18.54], [-7.06, -7.12, 18.75], [-7.06, -4.04, 19.21], [-2.35, -0.75, 19.26], [-2.35, -5.47, 19.61], [-8.63, -8.25, 20.19], [-0.78, -1.17, 20.71], [-7.06, -3.96, 21.3], [-7.06, -8.67, 21.64], [-2.35, -5.38, 21.7], [-2.35, -2.3, 22.15], [-7.06, -6.67, 22.37], [-8.63, -9.23, 22.85], [-2.35, -4.48, 23.56], [-0.78, -1.93, 24.07], [-2.35, -7.0, 24.36], [-2.35, -0.67, 24.75], [-7.05, -3.96, 24.75], [-7.07, -8.69, 25.15], [-7.02, -5.81, 25.69], [-2.33, -3.5, 26.17], [-2.33, -0.74, 26.86], [-2.31, -5.42, 27.18], [-7.09, -8.72, 27.18], [-0.81, -2.44, 27.53], [-8.61, -7.44, 27.43], [-7.0, -4.68, 28.37], [-1.77, -2.81, 41.29], [-4.91, -9.09, 40.91], [-3.34, -1.24, 39.39], [-6.48, -1.24, 39.46], [-4.91, -9.09, 37.88], [-1.77, -2.81, 37.88], [-6.48, -1.24, 36.37], [-3.34, -1.24, 36.35], [-1.79, -2.84, 34.79], [-4.89, -9.11, 34.83], [-3.36, -1.27, 33.28], [-6.46, -1.25, 33.25], [-5.03, -9.07, 31.9], [-1.9, -2.78, 31.61], [-6.39, -1.06, 30.35], [-3.3, -1.04, 30.17], [-4.91, -5.95, 41.29], [-4.91, -2.81, 40.91], [-6.48, -4.38, 39.39], [-3.34, -4.38, 39.46], [-4.91, -2.81, 37.88], [-4.91, -5.95, 37.88], [-3.34, -4.38, 36.37], [-6.48, -4.38, 36.35], [-4.89, -5.9, 34.8], [-4.91, -2.82, 34.81], [-6.5, -4.34, 33.18], [-3.33, -4.4, 33.22], [-4.77, -2.76, 31.66], [-4.91, -6.01, 31.7], [-3.49, -4.58, 29.97], [-6.42, -4.16, 30.2], [-8.05, -9.09, 41.29], [-8.05, -5.95, 40.91], [-3.34, -7.52, 39.39], [-6.48, -7.52, 39.46], [-8.05, -5.95, 37.88], [-8.05, -9.09, 37.88], [-6.48, -7.52, 36.37], [-3.34, -7.52, 36.35], [-8.06, -9.11, 34.82], [-8.05, -5.92, 34.82], [-3.31, -7.51, 33.28], [-6.46, -7.48, 33.39], [-7.94, -6.07, 31.66], [-7.88, -8.98, 31.8], [-5.82, -7.55, 29.58], [-3.32, -7.76, 30.36]], "largest_force_eV_per_A": 0.066}, "run_times": ["structure search with the learned potential PET-MAD and D3 (160 atoms): 201 s on 16 vCPUs (Intel Xeon).", "r²SCAN+rVV10 potentials and edges of a bulk crystal in our DFT code (28 atoms): 17 s on 16 vCPUs (Intel Xeon).", "HSE06 band edges of a bulk crystal in our DFT code (28 atoms): 17 s on 60 vCPUs (AMD EPYC).", "r²SCAN+rVV10 relaxation of a slab in our DFT code, 4 runs (48 to 160 atoms): 108 to 3,040 s each on 16 vCPUs (Intel Xeon).", "r²SCAN+rVV10 single point of a slab in our DFT code (160 atoms): 190 s on 60 vCPUs (AMD EPYC).", "r²SCAN+rVV10 single point of a slab in our DFT code, 2 runs (48 to 112 atoms): 69 to 295 s each on 16 vCPUs (Intel Xeon)."]}